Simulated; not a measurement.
{"material": "I4/m Ga₂Te₅(100) on P-3m1 Mg₃Sb₂(10-11)", "family": "junctions of semiconductors and insulators", "design": {"substrate": "Mg3Sb2", "film": "Ga2Te5", "fit": 1}, "method": "One abrupt interface between two stoichiometric slabs in vacuum, at 0 K, with the film strained to the substrate. Indices are on the axes of each space group's standard setting. Each crystal was relaxed beforehand in r²SCAN+rVV10 in VASP. The learned potential PET-MAD ranked its faces and endings, and with D3 chose the arrangement, and but for magnetic metals and some other magnets set the film's thinning and inner displacements and each slab's far face, which DFT holds as they are. r²SCAN+rVV10 in our DFT code (PAW, 480 eV, dipole correction) relaxed up to 6 Å on each side of the interface, and the same atoms of each slab alone, for up to three pairs of endings. The values are those of the pair with the highest work of separation less the cost of its two cuts, which is the potential's less what the bare slabs gain in DFT. Band edges are those of the unstrained bulk crystals in HSE06, plus any spin–orbit shift from r²SCAN in VASP, lined up by the atoms' potentials in each slab's middle, and followed to the interface along any field there.", "check_against_measurements": {"summary": "The valence offsets were compared with published measurements on 103 pairs, whatever face was measured, and the conduction offsets on 40, many of them derived from measured gaps. They were 0.91 and 0.93 eV off (root mean square). Half of the valence offsets were within 0.38 eV, but 19 missed by over 1 eV, and the worst by 3.9 eV. Sorted afterwards, those with a face that is said to be made neutral by a partly filled plane, or with a warning of a field, did no better than predicting no change, and those with a gap of over 6 eV were about 1.2 eV off. The work and the dipole are unchecked. About a fifth of the library was added after this comparison: most of its magnets, ordered alloys and semimetals, every crystal of over 24 atoms, and those with Pr, Nd or a noble gas.", "properties": {"valence offset": {"bar": "missed, with a mean error in a change of 0.92 eV, against a bar of 0.35 and 1.76 for predicting no change", "least_change_taken_as_resolved": "0.95 eV"}, "conduction offset": {"bar": "missed, with a mean error in a change of 0.70 eV, against a bar of 0.35 and 1.42 for predicting no change", "least_change_taken_as_resolved": "0.95 eV"}}}, "warnings": ["Nothing tests how far the two crystals would react in time, or whether this interface could be grown. Other faces, endings or oxygen contents can give very different values."], "caution": "Some of these results are doubtful; see the notes after them.", "substrate": {"formula": "Mg3Sb2", "space_group": "P-3m1", "lattice_lengths_A": [4.559, 4.559, 7.203], "face": "(10-11)", "cells_in_the_ending": 1, "outer_planes_before_relaxing": "Mg, Sb at 0.7 Å, Mg at 1.0 Å, Sb at 1.4 Å", "on_the_relaxed_bare_face": "each element's outermost atom lies at a depth of 0.0 Å for Mg and 0.4 Å for Sb", "hse06_gap_eV": 0.52, "r2scan_rvv10_gap_without_spin_orbit_coupling_eV": 0.54, "spin_orbit_coupling_included": true, "bare_ionisation_energy_eV": 3.73, "bare_electron_affinity_eV": 3.21}, "film": {"formula": "Ga2Te5", "space_group": "I4/m", "lattice_lengths_A": [8.016, 8.016, 6.861], "face": "(100)", "cells_in_the_ending": 1, "outer_planes_before_relaxing": "Te₂, Ga₂Te at 1.5 Å, Te₂ at 2.9 Å", "on_the_relaxed_bare_face": "each element's outermost atom lies at a depth of 0.0 Å for Te and 1.4 Å for Ga", "note": "The lattice lengths are the unstrained crystal's, and the bare levels the strained film's.", "hse06_gap_eV": 1.5, "r2scan_rvv10_gap_without_spin_orbit_coupling_eV": 1.18, "spin_orbit_coupling_included": true, "bare_ionisation_energy_eV": 5.89, "bare_electron_affinity_eV": 4.39}, "fit": "2 cells of Ga₂Te₅(100) on 3 of Mg₃Sb₂(10-11), with [011] along [1-10-1], in 112.3 Å² and 189 atoms; the film is strained by +2.5% and −0.3% in the plane and −0.2% along its normal", "values": {"valence_offset_eV": -0.52, "conduction_offset_eV": 0.46, "work_of_separation_J_per_m2": 0.36, "shortest_distance_across_A": 2.77, "interface_dipole_eV": 1.64, "alignment": "straddling (type I), with the lower conduction edge in Mg₃Sb₂ and the higher valence edge in Mg₃Sb₂"}, "standard_errors": {}, "definitions": {"valence_offset_eV": "The film's valence edge less the substrate's.", "conduction_offset_eV": "The film's conduction edge less the substrate's.", "work_of_separation_J_per_m2": "The energy to part the interface into two relaxed slabs, with the film still strained.", "shortest_distance_across_A": "The shortest distance between an atom of the substrate and one of the film.", "interface_dipole_eV": "How far joining raises the film's levels against the substrate's, from where a common vacuum level puts them."}, "search": ["the learned potential PET-MAD, with D3's dispersion, relaxed 32 placings, and has a work of separation of 0.52 J/m² for this one", "Mg₃Sb₂ ends, before relaxing and in one cell of its face, in Mg, Sb at 0.7 Å, Mg at 1.0 Å, Sb at 1.4 Å", "Ga₂Te₅ ends, before relaxing and in one cell of its face, in Te₂, Ga₂Te at 1.5 Å, Te₂ at 2.9 Å"], "other_endings": [], "bonding": "shortest distance across 2.77 Å (Te–Mg, the film's atom first); contacts within 1.17 times their covalent radii and 0.7 Å of both atoms' shortest: Te–Mg 5.3 per nm² at 2.77–3.06 Å", "structure": {"cell_A": [[-6.839, -8.214, 0.0], [6.839, -8.214, 0.0], [0.0, 0.0, 61.44]], "symbols": "Mg Sb Mg Sb Mg Mg Sb Mg Sb Mg Mg Sb Mg Sb Mg Mg Sb Mg Sb Mg Mg Sb Mg Sb Mg Mg Sb Mg Sb Mg Mg Sb Mg Sb Mg Mg Sb Mg Sb Mg Mg Sb Mg Sb Mg Mg Sb Mg Sb Mg Mg Sb Mg Sb Mg Mg Sb Mg Sb Mg Mg Sb Mg Sb Mg Mg Sb Mg Sb Mg Mg Sb Mg Sb Mg Mg Sb Mg Sb Mg Mg Sb Mg Sb Mg Mg Sb Mg Sb Mg Mg Sb Mg Sb Mg Mg Sb Mg Sb Mg Mg Sb Mg Sb Mg Te Te Ga Ga Te Te Te Te Te Ga Ga Te Te Te Te Te Ga Ga Te Te Te Te Te Ga Ga Te Te Te Te Te Ga Ga Te Te Te Te Te Ga Ga Te Te Te Te Te Ga Ga Te Te Te Te Te Ga Ga Te Te Te Te Te Ga Ga Te Te Te Te Te Ga Ga Te Te Te Te Te Ga Ga Te Te Te Te Te Ga Ga Te Te Te", "substrate_atoms": 105, "positions_from_the_learned_potential_A": [[-2.28, -6.68, 6.97], [-0.0, -5.14, 7.34], [-2.28, -3.09, 8.03], [-0.0, -1.1, 7.98], [-0.0, -7.84, 8.82], [0.0, -4.88, 10.17], [-2.28, -3.33, 10.9], [0.0, -1.22, 11.11], [0.0, -7.42, 11.6], [-2.28, -5.91, 12.27], [-2.28, -2.96, 13.66], [0.0, -1.45, 14.33], [0.0, -7.59, 14.7], [-2.28, -5.52, 15.07], [0.0, -4.01, 15.74], [-0.0, -1.06, 17.12], [0.0, -7.76, 17.79], [-2.28, -5.69, 18.16], [-0.0, -3.62, 18.53], [4.56, -10.32, 19.2], [-0.0, -7.38, 20.59], [-2.28, -5.86, 21.26], [0.0, -3.8, 21.62], [4.56, -9.94, 21.99], [0.0, -0.21, 22.66], [-2.28, -5.48, 24.05], [-0.0, -3.95, 24.65], [4.57, -10.17, 25.17], [-2.29, -8.0, 25.42], [-0.0, -6.5, 26.19], [0.0, -3.56, 27.52], [4.52, -10.25, 28.09], [-2.34, -8.19, 28.53], [0.0, -6.08, 28.96], [-2.28, -4.44, 29.79], [2.28, -6.68, 6.97], [-2.28, -13.35, 7.34], [2.28, -3.09, 8.03], [-2.28, -9.32, 7.98], [4.56, -7.84, 8.82], [-2.28, -13.09, 10.17], [2.28, -3.33, 10.9], [-2.28, -9.43, 11.11], [4.56, -7.42, 11.6], [2.28, -5.91, 12.27], [2.28, -2.96, 13.66], [-2.28, -9.66, 14.33], [4.56, -7.59, 14.7], [2.28, -5.52, 15.07], [-2.28, -12.22, 15.74], [-2.28, -9.28, 17.12], [4.56, -7.76, 17.79], [2.28, -5.69, 18.16], [-2.28, -11.84, 18.53], [-4.56, -10.32, 19.2], [4.56, -7.38, 20.59], [2.28, -5.86, 21.26], [-2.28, -12.01, 21.62], [-4.56, -9.94, 21.99], [-2.28, -8.43, 22.66], [2.28, -5.48, 24.05], [-2.27, -12.15, 24.6], [-4.56, -10.17, 25.17], [2.29, -8.0, 25.42], [4.57, -6.49, 26.1], [-2.25, -11.74, 27.44], [-4.52, -10.25, 28.09], [2.34, -8.18, 28.53], [4.61, -6.05, 28.84], [2.27, -4.44, 29.79], [-0.0, -14.89, 6.97], [2.28, -13.35, 7.34], [-0.0, -11.31, 8.03], [2.28, -9.32, 7.98], [-4.56, -7.84, 8.82], [2.28, -13.09, 10.17], [-0.0, -11.55, 10.9], [2.28, -9.43, 11.11], [-4.56, -7.42, 11.6], [0.0, -14.12, 12.27], [0.0, -11.17, 13.66], [2.28, -9.66, 14.33], [-4.56, -7.59, 14.7], [0.0, -13.74, 15.07], [2.28, -12.22, 15.74], [2.28, -9.28, 17.12], [-4.56, -7.76, 17.79], [0.0, -13.91, 18.16], [2.28, -11.84, 18.53], [0.0, -10.32, 19.2], [-4.56, -7.38, 20.59], [0.0, -14.08, 21.26], [2.28, -12.01, 21.62], [-0.0, -9.94, 21.99], [2.28, -8.43, 22.66], [-0.0, -13.69, 24.05], [2.27, -12.15, 24.6], [0.0, -10.09, 25.16], [0.0, -16.25, 25.42], [-4.57, -6.49, 26.1], [2.25, -11.74, 27.44], [-0.0, -10.11, 28.07], [0.0, -16.35, 28.53], [-4.61, -6.05, 28.84], [-0.0, -12.64, 29.49], [0.0, -15.22, 54.32], [-3.42, -4.17, 54.47], [-1.75, -13.7, 53.02], [1.76, -13.71, 53.02], [0.01, -1.35, 52.77], [-3.41, -7.05, 51.63], [0.0, -4.21, 51.47], [3.42, -11.15, 50.44], [0.0, -16.42, 50.35], [-5.12, -9.75, 49.0], [5.13, -9.76, 49.0], [3.42, -5.65, 48.99], [0.01, -3.03, 47.63], [3.43, -8.36, 47.54], [0.01, -15.26, 46.45], [-3.42, -4.15, 46.36], [-1.7, -13.86, 44.99], [1.72, -13.86, 45.0], [0.0, -1.54, 44.99], [3.43, -7.14, 43.63], [0.01, -4.25, 43.54], [3.43, -11.16, 42.45], [0.0, -0.05, 42.36], [-5.12, -9.75, 40.99], [5.13, -9.76, 41.0], [3.42, -5.65, 40.99], [0.01, -3.03, 39.63], [3.43, -8.36, 39.53], [0.01, -15.26, 38.45], [-3.42, -4.15, 38.36], [-1.7, -13.86, 36.99], [1.72, -13.86, 37.0], [0.0, -1.54, 36.99], [3.43, -7.03, 35.6], [0.01, -4.2, 35.57], [3.74, -10.94, 34.13], [0.0, -16.19, 34.26], [-5.09, -9.17, 32.65], [5.09, -9.17, 32.65], [3.02, -5.0, 32.46], [0.0, -1.81, 30.88], [2.97, -8.09, 31.42], [0.0, -7.01, 54.32], [3.42, -4.17, 54.47], [-1.75, -5.49, 53.02], [1.76, -5.5, 53.02], [0.01, -9.57, 52.77], [3.42, -7.05, 51.63], [0.0, -12.42, 51.47], [-3.41, -11.15, 50.44], [0.0, -8.2, 50.35], [1.72, -9.75, 49.0], [-1.7, -9.76, 49.0], [-3.41, -5.65, 48.99], [0.01, -11.25, 47.63], [-3.41, -8.36, 47.54], [0.01, -7.05, 46.45], [3.42, -4.15, 46.36], [-1.7, -5.65, 44.99], [1.72, -5.65, 45.0], [0.0, -9.76, 44.99], [-3.41, -7.14, 43.63], [0.01, -12.47, 43.54], [-3.41, -11.16, 42.45], [0.0, -8.26, 42.36], [1.72, -9.75, 40.99], [-1.7, -9.76, 41.0], [-3.41, -5.65, 40.99], [0.01, -11.25, 39.63], [-3.41, -8.36, 39.53], [0.01, -7.05, 38.45], [3.42, -4.15, 38.36], [-1.7, -5.65, 36.99], [1.72, -5.65, 37.0], [0.0, -9.76, 36.99], [-3.42, -7.03, 35.6], [0.01, -12.39, 35.63], [-3.74, -10.94, 34.13], [-0.0, -8.31, 34.38], [1.67, -9.78, 32.96], [-1.67, -9.79, 32.95], [-3.05, -4.98, 32.44], [0.01, -11.6, 32.08], [-2.96, -8.09, 31.42]], "relaxed_positions_A": [[-2.28, -6.68, 6.97], [-0.0, -5.14, 7.34], [-2.28, -3.09, 8.03], [-0.0, -1.1, 7.98], [-0.0, -7.84, 8.82], [0.0, -4.88, 10.17], [-2.28, -3.33, 10.9], [0.0, -1.22, 11.11], [0.0, -7.42, 11.6], [-2.28, -5.91, 12.27], [-2.28, -2.96, 13.66], [0.0, -1.45, 14.33], [0.0, -7.59, 14.7], [-2.28, -5.52, 15.07], [0.0, -4.01, 15.74], [0.0, -1.06, 17.12], [0.0, -7.76, 17.79], [-2.28, -5.69, 18.16], [0.0, -3.62, 18.53], [4.56, -10.32, 19.2], [0.0, -7.38, 20.59], [-2.28, -5.86, 21.26], [0.0, -3.8, 21.62], [4.56, -9.94, 21.99], [0.0, -0.21, 22.66], [-2.28, -5.48, 24.05], [-0.0, -3.98, 24.68], [4.57, -10.16, 25.17], [-2.28, -8.02, 25.44], [0.0, -6.52, 26.21], [-0.0, -3.56, 27.51], [4.54, -10.26, 28.15], [-2.33, -8.18, 28.55], [-0.0, -6.09, 28.99], [-2.23, -4.47, 29.87], [2.28, -6.68, 6.97], [-2.28, -13.35, 7.34], [2.28, -3.09, 8.03], [-2.28, -9.32, 7.98], [4.56, -7.84, 8.82], [-2.28, -13.09, 10.17], [2.28, -3.33, 10.9], [-2.28, -9.43, 11.11], [4.56, -7.42, 11.6], [2.28, -5.91, 12.27], [2.28, -2.96, 13.66], [-2.28, -9.66, 14.33], [4.56, -7.59, 14.7], [2.28, -5.52, 15.07], [-2.28, -12.22, 15.74], [-2.28, -9.28, 17.12], [4.56, -7.76, 17.79], [2.28, -5.69, 18.16], [-2.28, -11.84, 18.53], [-4.56, -10.32, 19.2], [4.56, -7.38, 20.59], [2.28, -5.86, 21.26], [-2.28, -12.01, 21.62], [-4.56, -9.94, 21.99], [-2.28, -8.43, 22.66], [2.28, -5.48, 24.05], [-2.28, -12.18, 24.66], [-4.57, -10.16, 25.17], [2.28, -8.02, 25.44], [4.56, -6.52, 26.14], [-2.25, -11.71, 27.47], [-4.54, -10.26, 28.15], [2.33, -8.18, 28.55], [4.6, -6.03, 28.89], [2.24, -4.47, 29.87], [-0.0, -14.89, 6.97], [2.28, -13.35, 7.34], [-0.0, -11.31, 8.03], [2.28, -9.32, 7.98], [-4.56, -7.84, 8.82], [2.28, -13.09, 10.17], [-0.0, -11.55, 10.9], [2.28, -9.43, 11.11], [-4.56, -7.42, 11.6], [0.0, -14.12, 12.27], [0.0, -11.17, 13.66], [2.28, -9.66, 14.33], [-4.56, -7.59, 14.7], [0.0, -13.74, 15.07], [2.28, -12.22, 15.74], [2.28, -9.28, 17.12], [-4.56, -7.76, 17.79], [0.0, -13.91, 18.16], [2.28, -11.84, 18.53], [0.0, -10.32, 19.2], [-4.56, -7.38, 20.59], [0.0, -14.08, 21.26], [2.28, -12.01, 21.62], [0.0, -9.94, 21.99], [2.28, -8.43, 22.66], [0.0, -13.69, 24.05], [2.28, -12.18, 24.66], [0.0, -10.12, 25.16], [0.0, -16.24, 25.44], [-4.56, -6.52, 26.14], [2.25, -11.71, 27.47], [-0.0, -10.11, 28.14], [-0.0, -16.45, 28.59], [-4.6, -6.02, 28.89], [-0.0, -12.68, 29.55], [-0.0, -15.14, 54.28], [-3.42, -4.08, 54.43], [-1.75, -13.61, 52.98], [1.75, -13.62, 52.98], [-0.0, -1.26, 52.73], [-3.42, -6.96, 51.58], [-0.0, -4.12, 51.43], [3.42, -11.06, 50.4], [-0.0, -16.33, 50.31], [-5.13, -9.67, 48.95], [5.13, -9.67, 48.95], [3.42, -5.56, 48.95], [0.0, -2.94, 47.59], [3.42, -8.27, 47.49], [0.0, -15.18, 46.41], [-3.42, -4.06, 46.32], [-1.71, -13.77, 44.95], [1.71, -13.77, 44.95], [-0.0, -1.45, 44.95], [3.42, -7.05, 43.59], [0.0, -4.16, 43.49], [3.42, -11.07, 42.41], [-0.0, 0.04, 42.32], [-5.13, -9.67, 40.95], [5.13, -9.67, 40.95], [3.42, -5.56, 40.95], [0.0, -2.94, 39.59], [3.42, -8.27, 39.49], [0.0, -15.18, 38.41], [-3.42, -4.06, 38.32], [-1.71, -13.77, 36.95], [1.71, -13.77, 36.95], [-0.0, -1.45, 36.95], [3.42, -6.99, 35.58], [0.0, -4.13, 35.51], [3.66, -10.91, 34.19], [-0.0, -16.14, 34.23], [-5.11, -9.23, 32.7], [5.1, -9.23, 32.7], [3.21, -5.02, 32.53], [-0.0, -1.95, 30.97], [3.05, -8.06, 31.43], [-0.0, -6.92, 54.28], [3.41, -4.08, 54.43], [-1.75, -5.4, 52.98], [1.75, -5.41, 52.98], [-0.0, -9.48, 52.73], [3.42, -6.96, 51.58], [-0.0, -12.33, 51.43], [-3.42, -11.06, 50.4], [-0.0, -8.12, 50.31], [1.71, -9.67, 48.95], [-1.71, -9.67, 48.95], [-3.42, -5.56, 48.95], [0.0, -11.16, 47.59], [-3.42, -8.27, 47.49], [0.0, -6.96, 46.41], [3.42, -4.06, 46.32], [-1.71, -5.56, 44.95], [1.71, -5.56, 44.95], [-0.0, -9.67, 44.95], [-3.42, -7.05, 43.59], [0.0, -12.38, 43.49], [-3.42, -11.07, 42.41], [-0.0, -8.17, 42.32], [1.71, -9.67, 40.95], [-1.71, -9.67, 40.95], [-3.42, -5.56, 40.95], [0.0, -11.16, 39.59], [-3.42, -8.27, 39.49], [0.0, -6.96, 38.41], [3.42, -4.06, 38.32], [-1.71, -5.56, 36.95], [1.71, -5.56, 36.95], [-0.0, -9.67, 36.95], [-3.42, -6.99, 35.57], [0.0, -12.32, 35.56], [-3.66, -10.91, 34.19], [-0.0, -8.17, 34.35], [1.67, -9.66, 32.97], [-1.67, -9.66, 32.97], [-3.22, -5.02, 32.53], [-0.0, -11.46, 32.04], [-3.05, -8.06, 31.43]], "largest_force_eV_per_A": 0.038}, "notes_on_the_results": {"warnings": ["The joined cell has next to no gap in r²SCAN, so the offsets depend on how the states there are filled."]}, "run_times": ["structure search with the learned potential PET-MAD and D3 (189 atoms): 270 s on 16 vCPUs (AMD EPYC).", "r²SCAN+rVV10 potentials and edges of a bulk crystal in our DFT code, 2 runs (5 to 7 atoms): 7 to 9 s each on 16 vCPUs (AMD EPYC, Intel Xeon).", "HSE06 band edges of a bulk crystal in our DFT code, 2 runs (5 to 7 atoms): 8 s each on 16 vCPUs (AMD EPYC).", "r²SCAN+rVV10 relaxation of a slab in our DFT code, 3 runs (84 to 189 atoms): 193 to 1,221 s each on 16 vCPUs (Intel Xeon).", "r²SCAN+rVV10 single point of a slab in our DFT code, 3 runs (84 to 189 atoms): 69 to 340 s each on 16 vCPUs (Intel Xeon)."]}